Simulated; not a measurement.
{"material": "TiRuP", "structure_type": "space group P-62m", "space_group": "P-62m (189)", "method": "Plane-wave PAW DFT, on a perfect, fully ordered crystal. r²SCAN, PBEsol and RPBE each relaxed it at 0 K within its space group, and searched its primitive cell for a lower electronic or magnetic state. Each keeps its own lattice. The main method is r²SCAN, whose lattice and moments any further method takes, with no such search. Spin–orbit coupling is left out unless it's named. The values are thermal means at 295 K over the interpolated bands' Fermi surface, of both spins. ρλ is the resistivity times the mean free path if every state has the same path, and at equal specularity and reflection a lower one usually means that walls and grain boundaries cost less. Its mean is that of the mean conductivity. The ballistic conductance is per area of the named plane. Sheets are counted in the double-zone scheme where the space group sticks bands together. A separate HSE06 run did search for a lower state, and the doubts give its result. These values have no lab check of their own.", "conventional_cell_by_method": {"r²SCAN": {"a_A": 6.2235, "c_A": 3.6632}, "PBEsol": {"a_A": 6.201, "c_A": 3.6284}, "RPBE": {"a_A": 6.293, "c_A": 3.6902}}, "primitive_cell_in_r²SCAN": {"vectors_A": [[6.2235, 0.0, 0.0], [-3.1117, 5.3897, 0.0], [0.0, 0.0, 3.6632]], "fractional_sites": [["Ti", 0.4172, 0.0, 0.0], ["Ti", 0.0, 0.4172, 0.0], ["Ti", 0.5828, 0.5828, 0.0], ["Ru", 0.7489, 0.0, 0.5], ["Ru", 0.0, 0.7489, 0.5], ["Ru", 0.2511, 0.2511, 0.5], ["P", 0.0, 0.0, 0.0], ["P", 0.3333, 0.6667, 0.5], ["P", 0.6667, 0.3333, 0.5]]}, "doubts": ["Some of these results are doubtful; see the notes after them."], "by_method": {"r²SCAN": {"rho_lambda_1e-16_ohm_m2": {"along a": 27.3, "along c": 7.75, "mean": 14.8}, "ballistic_conductance_1e15_S_m2": {"(0001)": 0.75, "(10-10)": 0.327, "(11-20)": 0.325, "(10-11)": 0.659, "mean over all planes": 0.506}, "area_of_both_spins_per_A2": 20.6, "mean_speed_1e5_m_s": 2.16, "states_per_eV_and_atom": 1.06}, "PBEsol": {"rho_lambda_1e-16_ohm_m2": {"along a": 27.7, "along c": 7.02, "mean": 14.0}, "ballistic_conductance_1e15_S_m2": {"(0001)": 0.821, "(10-10)": 0.33, "(11-20)": 0.33, "(10-11)": 0.713, "mean over all planes": 0.536}, "area_of_both_spins_per_A2": 21.9, "mean_speed_1e5_m_s": 2.17, "states_per_eV_and_atom": 1.03}, "RPBE": {"rho_lambda_1e-16_ohm_m2": {"along a": 28.9, "along c": 7.4, "mean": 14.7}, "ballistic_conductance_1e15_S_m2": {"(0001)": 0.778, "(10-10)": 0.315, "(11-20)": 0.316, "(10-11)": 0.678, "mean over all planes": 0.511}, "area_of_both_spins_per_A2": 20.8, "mean_speed_1e5_m_s": 2.07, "states_per_eV_and_atom": 1.09}, "r²SCAN with spin–orbit coupling": {"rho_lambda_1e-16_ohm_m2": {"along a": 28.4, "along c": 8.01, "mean": 15.4}, "ballistic_conductance_1e15_S_m2": {"(0001)": 0.726, "(10-10)": 0.314, "(11-20)": 0.311, "(10-11)": 0.637, "mean over all planes": 0.488}, "area_of_both_spins_per_A2": 19.9, "mean_speed_1e5_m_s": 2.16, "states_per_eV_and_atom": 1.02}, "LAK": {"rho_lambda_1e-16_ohm_m2": {"along a": 26.9, "along c": 8.26, "mean": 15.4}, "ballistic_conductance_1e15_S_m2": {"(0001)": 0.707, "(10-10)": 0.326, "(11-20)": 0.324, "(10-11)": 0.628, "mean over all planes": 0.488}, "area_of_both_spins_per_A2": 19.9, "mean_speed_1e5_m_s": 2.19, "states_per_eV_and_atom": 1.03}, "TASK": {"rho_lambda_1e-16_ohm_m2": {"along a": 27.9, "along c": 8.05, "mean": 15.3}, "ballistic_conductance_1e15_S_m2": {"(0001)": 0.721, "(10-10)": 0.318, "(11-20)": 0.316, "(10-11)": 0.637, "mean over all planes": 0.49}, "area_of_both_spins_per_A2": 20.0, "mean_speed_1e5_m_s": 2.25, "states_per_eV_and_atom": 1.01}, "HSE06": {"rho_lambda_1e-16_ohm_m2": {"along a": 27.2, "along c": 13.6, "mean": 20.4}, "ballistic_conductance_1e15_S_m2": {"(0001)": 0.454, "(10-10)": 0.293, "(11-20)": 0.286, "(10-11)": 0.429, "mean over all planes": 0.368}, "area_of_both_spins_per_A2": 15.0, "mean_speed_1e5_m_s": 3.08, "states_per_eV_and_atom": 0.486}}, "mean_rho_lambda": {"range_across_methods_as_percent_of_their_mean": 41.0, "over_copper's_in_the_same_functional": {"r²SCAN": 2.26, "PBEsol": 2.14, "RPBE": 2.12, "r²SCAN with spin–orbit coupling": 2.33, "LAK": 2.33, "TASK": 2.33, "HSE06": 3.1}}, "sheets_in_r²SCAN_at_0_K_with_at_least_1_percent_of_the_area": [{"copies": 1, "form": "open", "percent_of_the_area": 28.0, "mean_speed_1e5_m_s": 2.24}, {"copies": 2, "form": "open", "percent_of_the_area": 45.0, "mean_speed_1e5_m_s": 1.3}, {"copies": 2, "form": "open", "percent_of_the_area": 20.0, "mean_speed_1e5_m_s": 3.08}, {"copies": 3, "form": "closed, around electrons", "percent_of_the_area": 5.4, "mean_speed_1e5_m_s": 2.08}, {"copies": 2, "form": "closed, around holes", "percent_of_the_area": 1.0, "mean_speed_1e5_m_s": 0.492}], "percent_of_the_projected_states_within_0.1_eV_of_the_Fermi_level_in_r²SCAN": {"Ti p": 1, "Ti d": 56, "Ru s": 1, "Ru p": 2, "Ru d": 31, "P s": 1, "P p": 7, "P d": 1}, "notes_on_the_results": {"doubts": ["In PBEsol and RPBE the program warned that its phonons hadn't converged with their meshes.", "Its lattice has imaginary harmonic phonons at 295 K in r²SCAN, PBEsol and r²SCAN with spin–orbit coupling, of up to 3.9i meV. Whether the real crystal keeps this structure wasn't calculated.", "In HSE06 the program warned of a possible lower state, with a gap or unpaired spins, though true metals can get that warning too. A search of the primitive cell found none."]}, "run_times": ["r²SCAN relaxation of the crystal, with a search for lower electronic states, in the DFT code (9 atoms): 158 s on 32 vCPUs (Intel Xeon).", "PBEsol relaxation of the crystal, with a search for lower electronic states, in the DFT code (9 atoms): 35 s on 32 vCPUs (AMD EPYC).", "RPBE relaxation of the crystal, with a search for lower electronic states, in the DFT code (9 atoms): 47 s on 32 vCPUs (AMD EPYC).", "r²SCAN Fermi surface, in the DFT code (9 atoms): 26 s on 16 vCPUs (AMD EPYC).", "PBEsol Fermi surface, in the DFT code (9 atoms): 15 s on 16 vCPUs (Intel Xeon 6975P-C).", "RPBE Fermi surface, in the DFT code (9 atoms): 19 s on 16 vCPUs (Intel Xeon 6975P-C).", "r²SCAN with spin–orbit coupling Fermi surface, in the DFT code (9 atoms): 65 s on 16 vCPUs (Intel Xeon 6975P-C).", "LAK Fermi surface, in the DFT code (9 atoms): 31 s on 16 vCPUs (AMD EPYC 9755).", "TASK Fermi surface, in the DFT code (9 atoms): 32 s on 16 vCPUs (Intel Xeon 6975P-C).", "HSE06 Fermi surface, in the DFT code (9 atoms): 72 s on 16 vCPUs (Intel Xeon 6975P-C).", "HSE06 Fermi surface after a search for lower electronic states, in the DFT code (9 atoms): 279 s on 16 vCPUs (AMD EPYC)."]}